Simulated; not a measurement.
{"formula": "ZrCu9", "space_group": "C2/m", "property": "orbital make-up of the electronic states", "method": {"name": "r²SCAN, with Löwdin's projections of the states", "program": "our DFT code", "known_error": "In our tests on 61 crystals, our DFT code and VASP agreed within 0.05 eV on a centre and 1 point on a share nine times in ten, but another choice of orbitals often changes a share by 10 to 60% of itself, and typically moves a centre by 0.1 eV, or by 0.3 for an early metal's d and 0.7 for a metal's p."}, "notes": ["Our DFT code projects the states on free atoms' orbitals, made orthogonal by Löwdin's method, and our own script averages over energy, so counts and shares are approximate.", "A shell's centre is the mean energy of the middle 80% of its filled states, over all its element's atoms, and its marks are the means around their 10% and 90% points. Its count includes its share of the bonds, so a formally empty shell has one too.", "Energies are from the Fermi level, and states are counted down to −12 eV, or −17 for Zr 4d. A shell may have gaps between its marks, so its centre is a mean and needn't be a level. Weight in a distant band can pull a mark far out, and the centre too.", "Densities of states are of both spins, and are converged to about 5%, except beside narrow peaks and in dips. Those at the Fermi level are averaged over about 0.1 eV, so beside a steep edge they take in its tail."], "caution": "Some of these results are doubtful; see the notes after them.", "structure": {"cell": {"a": 8.152, "b": 3.683, "c": 8.395, "beta": 90.51}, "sites": [["Zr", "2a", 0, 0, 0], ["Cu", "2d", 0, 0.5, 0.5], ["Cu", "4i", 0.0946, 0, 0.3162], ["Cu", "4i", 0.2043, 0, 0.5952], ["Cu", "4i", 0.3007, 0, 0.8786], ["Cu", "4i", 0.3918, 0, 0.2185]], "relaxed_in": "r²SCAN", "starting_structure": "a guess, made by putting other elements into a structure that a learned potential had relaxed, and scaling its cell"}, "values": {"filled_shells": {"Zr 4d": {"electrons_per_atom": 3.4, "centre_eV": -2.71, "lower_mark_eV": -5.3, "upper_mark_eV": -0.3}, "Cu 3d": {"electrons_per_atom": 9.8, "centre_eV": -3.13, "lower_mark_eV": -4.5, "upper_mark_eV": -1.9}}, "states_at_the_fermi_level_per_eV_per_atom": 0.4, "mean_states_per_eV_per_atom_in_ranges_from_the_fermi_level": {"−1.5 to 0 eV": 0.43, "−0.3 to 0 eV": 0.43, "0 to 0.3 eV": 0.32, "0 to 1.5 eV": 0.35}, "shares_at_the_fermi_level_percent": {"Zr 4d": 31, "Cu 3d": 27, "the rest": 43}, "states_at_the_fermi_level_per_eV_per_atom_of_its_element": {"Zr 4d": 1.25, "Cu 3d": 0.12}}, "ground_state": {"method": "r²SCAN", "program": "our DFT code", "energy_above_hull_meV_per_atom": 72, "magnetic_order": "none"}, "notes_on_the_results": {"notes": ["Within 1.5 eV of the Fermi level the density of states, per eV and atom and averaged over about 0.1 eV, is highest (0.62) at the lower end of that range. Within 1.5 eV of the Fermi level it is lowest (0.26) at +0.35 eV.", "The rest of the states lies in shells that aren't named, such as most elements' outer s, or in no orbital, as between the atoms. At the Fermi level it is so large that the named shells are a poor description. Most metals' empty p shells aren't projected on, so their neighbours' counts and shares take in part of that weight."]}, "run_times": {"this_property": ["Our DFT code, r²SCAN single point with density of states (10 atoms, 605 k-points, 3,200-point k-mesh for the density of states): 57 s on 16 vCPUs (AMD EPYC)."]}}